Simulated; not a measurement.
{"material": "P6₃/mmc Ta₂AlC(0001) on R-3m NaLuS₂(10-14)", "family": "metals on semiconductors and insulators", "design": {"substrate": "NaLuS2", "film": "Ta2AlC", "fit": 1}, "method": "One abrupt interface between two stoichiometric slabs in vacuum, at 0 K, with the film strained to the substrate. Indices are on the axes of each space group's standard setting. Each crystal was relaxed beforehand in r²SCAN+rVV10 in VASP. The learned potential PET-MAD ranked its faces and endings, and with D3 chose the arrangement, and but for magnetic metals and some other magnets set the film's thinning and inner displacements and each slab's far face, which DFT holds as they are. r²SCAN+rVV10 in our DFT code (PAW, 480 eV, dipole correction) relaxed up to 6 Å on each side of the interface, and the same atoms of each slab alone, for up to three pairs of endings. The values are those of the pair with the highest work of separation less the cost of its two cuts, which is the potential's less what the bare slabs gain in DFT. Band edges are those of the unstrained bulk crystals in HSE06, plus any spin–orbit shift from r²SCAN in VASP, lined up by the atoms' potentials in each slab's middle, and followed to the interface along any field there.", "check_against_measurements": {"summary": "The barriers were compared with published measurements on 249 pairs, whatever face was measured and with a pair's two barriers related by its measured gap, and were 0.45 eV off for electrons and 0.53 for holes (root mean square), with the largest misses on wide gaps. Their differences between two substrates under one metal beat predicting none, though for electrons only narrowly without the gaps of over 5 eV, but those between two metals on one substrate didn't: they were 0.44 eV off against 0.38, though 70% of those measured at 0.2 eV or more had the right sign. The works were compared with those of 62 pairs, mostly from liquid drops on ceramics or glass and then raised by 28% (the median by which the solid metals' calculated surface energies exceed their liquids' measured surface tensions), and were 0.76 J/m² too high on average, most of all on nitrides, SiC and diamond, and their differences were worse than predicting none (1.04 against 0.54 J/m²). The dipole is unchecked. Where two metals' barriers were calculated to differ by 0.65 eV or more, the measured difference was typically a third of that, so a ranking of metals is the calculation's, and may not hold in real contacts. The 25 electron barriers that were calculated at 0.6 eV or less, with 1.5 eV or more for holes, were 0.5 eV too low on average. About a fifth of the library was added after this comparison: most of its magnets, ordered alloys and semimetals, every crystal of over 24 atoms, and those with Pr, Nd or a noble gas. Eleven electron barriers with those metals, seven of them Cr's, were then 0.77 eV off, or 0.43 without Cr on BN, which was 2.2 eV too low. Three more were stopped unfinished.", "properties": {"electron barrier": {"bar": "missed, with an error in a change of substrate of 0.63 eV, against a bar of 0.40 and 1.31 for predicting no change", "least_change_taken_as_resolved": "0.65 eV"}, "hole barrier": {"bar": "missed, with an error in a change of substrate of 0.80 eV, against a bar of 0.40 and 1.71 for predicting no change", "least_change_taken_as_resolved": "0.8 eV"}}, "failed": {"a barrier's change between two metals on one substrate": "an error of 0.44 eV, against a bar of 0.40 and 0.38 for predicting no change", "work of separation": "an error in a change of 1.04 J/m², against a bar of 0.45 and 0.54 for predicting no change"}}, "known_limit": "Against measurements of liquid metals on crystals with a gap, this method's works of separation did worse than predicting no change. They are those of ideal, clean faces, and can be many times the measured ones, above all on diamond, SiC and nitrides. Where our DFT code holds a lanthanide's 4f shell in the core, it uses pslibrary's PAW files with an added f projector. That projector was set by agreement with VASP, so a repeat in VASP isn't wholly independent.", "warnings": ["The 4f electrons of Lu are held in the core, as for a trivalent atom, by pslibrary's PAW files with an added f projector that was set by agreement with VASP.", "Nothing tests how far the two crystals would react in time, or whether this interface could be grown. Other faces, endings or oxygen contents can give very different values."], "substrate": {"formula": "NaLuS2", "space_group": "R-3m", "lattice_lengths_A": [3.865, 3.865, 19.616], "face": "(10-14)", "cells_in_the_ending": 1, "outer_planes_before_relaxing": "NaLuS₂, NaLuS₂ at 2.9 Å", "on_the_relaxed_bare_face": "each element's outermost atom lies at a depth of 0.0 Å for S, 0.1 Å for Na and 0.3 Å for Lu", "hse06_gap_eV": 3.25, "r2scan_rvv10_gap_without_spin_orbit_coupling_eV": 2.73, "spin_orbit_coupling_included": true, "bare_ionisation_energy_eV": 5.74, "bare_electron_affinity_eV": 2.49}, "film": {"formula": "Ta2AlC", "space_group": "P6_3/mmc", "lattice_lengths_A": [3.068, 3.068, 13.912], "face": "(0001)", "cells_in_the_ending": 1, "outer_planes_before_relaxing": "Ta, C at 1.3 Å, Ta at 2.5 Å", "on_the_relaxed_bare_face": "each element's outermost atom lies at a depth of 0.0 Å for Ta, 1.2 Å for C and 4.7 Å for Al", "note": "The lattice lengths are the unstrained crystal's, and the bare levels the strained film's.", "bare_work_function_eV": 5.14}, "fit": "15 cells of Ta₂AlC(0001) on 4 of NaLuS₂(10-14), with [2-750] along [4-40-1], in 122.4 Å² and 232 atoms; the film is strained by +0.8% and −0.7% in the plane and +0.4% along its normal", "values": {"electron_barrier_eV": 0.51, "hole_barrier_eV": 2.74, "work_of_separation_J_per_m2": 1.66, "shortest_distance_across_A": 2.56, "interface_dipole_eV": 2.14}, "standard_errors": {}, "definitions": {"electron_barrier_eV": "The substrate's conduction edge less the Fermi level.", "hole_barrier_eV": "The Fermi level less the substrate's valence edge.", "work_of_separation_J_per_m2": "The energy to part the interface into two relaxed slabs, with the film still strained.", "shortest_distance_across_A": "The shortest distance between an atom of the substrate and one of the film.", "interface_dipole_eV": "How far joining raises the film's levels against the substrate's, from where a common vacuum level puts them."}, "search": ["the learned potential PET-MAD, with D3's dispersion, relaxed 32 placings of 2 pairs of endings, and has a work of separation of 1.79 J/m² for this one", "NaLuS₂ ends, before relaxing and in one cell of its face, in NaLuS₂, NaLuS₂ at 2.9 Å", "Ta₂AlC ends, before relaxing and in one cell of its face, in Ta, C at 1.3 Å, Ta at 2.5 Å"], "other_endings": ["in the same DFT with Ta₂AlC ending in Al, Ta at 2.2 Å, which ranks 0.98 J/m² behind: electron barrier 0.72 eV, hole barrier 2.52 eV, dipole +1.09 eV and work of separation 0.78 J/m², with a bare work function of 4.31 eV for Ta₂AlC and Al–S nearest across (its joined cell's furthest atom, of S, moved 0.46 Å)"], "bonding": "shortest distance across 2.56 Å (Ta–S, the film's atom first); contacts within 1.17 times their covalent radii and 0.7 Å of both atoms' shortest: Ta–S 13.1 per nm² at 2.56–3.18 Å, Ta–Lu 6.5 per nm² at 2.95–3.37 Å, Ta–Na 4.9 per nm² at 3.07–3.45 Å", "structure": {"cell_A": [[7.73, 7.917, 0.0], [-7.73, 7.917, 0.0], [0.0, 0.0, 44.8]], "symbols": "S Na Lu S S Na Lu S S Na Lu S S Na Lu S S Na Lu S S Na Lu S S Na Lu S S Na Lu S S Na Lu S S Na Lu S S Na Lu S S Na Lu S S Na Lu S S Na Lu S S Na Lu S S Na Lu S S Na Lu S S Na Lu S S Na Lu S S Na Lu S S Na Lu S S Na Lu S S Na Lu S S Na Lu S S Na Lu S S Na Lu S S Na Lu S S Na Lu S Al Ta C Ta Al Ta C Ta Al Ta C Ta Al Ta C Ta Al Ta C Ta Al Ta C Ta Al Ta C Ta Al Ta C Ta Al Ta C Ta Al Ta C Ta Al Ta C Ta Al Ta C Ta Al Ta C Ta Al Ta C Ta Al Ta C Ta Al Ta C Ta Al Ta C Ta Al Ta C Ta Al Ta C Ta Al Ta C Ta Al Ta C Ta Al Ta C Ta Al Ta C Ta Al Ta C Ta Al Ta C Ta Al Ta C Ta Al Ta C Ta Al Ta C Ta Al Ta C Ta Al Ta C Ta", "substrate_atoms": 112, "positions_from_the_learned_potential_A": [[5.8, 6.63, 6.87], [0.0, 12.44, 6.99], [0.0, 8.36, 7.2], [-1.93, 10.25, 7.1], [0.0, 8.5, 9.77], [5.8, 6.38, 9.75], [-1.93, 10.38, 9.77], [0.0, 12.22, 9.87], [-1.93, 10.39, 12.47], [0.0, 8.29, 12.55], [0.0, 12.24, 12.55], [5.8, 6.18, 12.64], [0.0, 12.28, 15.23], [-1.93, 10.17, 15.32], [5.8, 6.21, 15.32], [0.0, 8.06, 15.41], [5.8, 6.25, 18.0], [0.0, 12.06, 18.08], [0.0, 8.1, 18.08], [-1.93, 9.95, 18.17], [0.04, 8.12, 20.78], [5.79, 5.99, 20.73], [-1.9, 9.99, 20.82], [0.03, 11.89, 20.99], [-1.84, 9.87, 23.48], [-3.86, 8.06, 23.34], [-3.86, 11.47, 23.46], [-2.12, 13.38, 24.32], [1.94, 6.63, 6.87], [3.87, 4.53, 6.99], [-3.86, 8.36, 7.2], [1.93, 2.33, 7.1], [-3.86, 8.5, 9.77], [1.93, 6.38, 9.75], [1.93, 2.47, 9.77], [3.87, 4.3, 9.87], [1.93, 2.48, 12.47], [-3.86, 8.29, 12.55], [3.86, 4.33, 12.55], [1.93, 6.18, 12.64], [3.86, 4.36, 15.23], [1.93, 2.26, 15.32], [1.93, 6.21, 15.32], [-3.86, 8.06, 15.41], [1.93, 6.25, 18.0], [3.86, 4.14, 18.08], [-3.86, 8.1, 18.08], [1.93, 2.03, 18.17], [-3.86, 8.13, 20.73], [1.94, 5.99, 20.73], [1.9, 2.07, 20.82], [-3.87, 11.86, 20.87], [1.84, 1.96, 23.48], [7.53, 7.89, 23.45], [-0.09, 3.83, 23.67], [2.12, 5.46, 24.32], [-5.79, 6.63, 6.87], [-3.86, 4.53, 6.99], [3.87, 8.36, 7.2], [1.93, 10.25, 7.1], [3.87, 8.5, 9.77], [-5.8, 6.38, 9.75], [1.93, 10.38, 9.77], [-3.86, 4.3, 9.87], [1.93, 10.39, 12.47], [3.86, 8.29, 12.55], [-3.86, 4.33, 12.55], [-5.8, 6.18, 12.64], [-3.86, 4.36, 15.23], [1.93, 10.17, 15.32], [-5.8, 6.21, 15.32], [3.86, 8.06, 15.41], [-5.8, 6.25, 18.0], [-3.86, 4.14, 18.08], [3.86, 8.1, 18.08], [1.93, 9.95, 18.17], [3.87, 8.12, 20.8], [-5.8, 6.05, 20.77], [1.95, 10.01, 20.88], [-3.87, 3.98, 20.98], [2.05, 9.96, 23.71], [0.2, 7.89, 23.45], [0.09, 11.74, 23.67], [-5.68, 6.1, 24.24], [-1.93, 6.63, 6.87], [0.0, 4.53, 6.99], [0.0, 0.44, 7.2], [-1.93, 2.33, 7.1], [0.0, 0.58, 9.77], [-1.93, 6.38, 9.75], [-1.93, 2.47, 9.77], [0.0, 4.3, 9.87], [-1.93, 2.48, 12.47], [-0.0, 0.37, 12.55], [0.0, 4.33, 12.55], [-1.93, 6.18, 12.64], [0.0, 4.36, 15.23], [-1.93, 2.26, 15.32], [-1.93, 6.21, 15.32], [-0.0, 0.15, 15.41], [-1.93, 6.25, 18.0], [0.0, 4.14, 18.08], [-0.0, 0.18, 18.08], [-1.93, 2.03, 18.17], [-0.04, 0.2, 20.78], [-1.93, 6.06, 20.77], [-1.95, 2.09, 20.87], [-0.03, 3.97, 20.99], [5.68, 9.97, 23.72], [3.86, 7.71, 23.45], [-3.86, 4.1, 23.65], [-2.04, 6.09, 24.23], [0.77, 6.28, 37.93], [-0.77, 7.15, 35.71], [0.77, 8.03, 34.45], [0.77, 6.27, 33.19], [-0.78, 7.14, 30.96], [0.77, 6.29, 28.78], [0.78, 8.04, 27.49], [-0.78, 7.12, 26.28], [2.32, 3.64, 37.93], [0.77, 4.51, 35.71], [2.32, 5.39, 34.45], [2.32, 3.63, 33.19], [0.77, 4.5, 30.96], [2.34, 3.6, 28.73], [2.34, 5.42, 27.56], [0.81, 4.53, 26.36], [-3.87, 8.91, 37.93], [-5.41, 9.79, 35.71], [-3.87, 10.67, 34.45], [-3.87, 8.9, 33.19], [-5.41, 9.78, 30.96], [-3.86, 8.9, 28.65], [-3.86, 10.67, 27.4], [-5.43, 9.82, 26.08], [-2.32, 6.28, 37.93], [-3.87, 7.15, 35.71], [-2.32, 8.03, 34.45], [-2.32, 6.27, 33.19], [-3.87, 7.14, 30.96], [-2.34, 6.29, 28.75], [-2.33, 8.03, 27.39], [-3.86, 7.06, 26.15], [-0.77, 3.64, 37.93], [-2.32, 4.51, 35.71], [-0.77, 5.39, 34.45], [-0.78, 3.63, 33.19], [-2.32, 4.5, 30.96], [-0.78, 3.61, 28.74], [-0.76, 5.4, 27.55], [-2.28, 4.54, 26.28], [0.77, 1.0, 37.93], [-0.77, 1.87, 35.71], [0.77, 2.75, 34.45], [0.77, 0.99, 33.19], [-0.78, 1.86, 30.96], [0.8, 0.99, 28.71], [0.77, 2.72, 27.47], [-0.79, 1.87, 26.2], [-5.41, 6.28, 37.93], [-6.96, 7.15, 35.71], [-5.41, 8.03, 34.45], [-5.41, 6.27, 33.19], [-6.96, 7.14, 30.96], [-5.39, 6.29, 28.75], [-5.4, 8.04, 27.39], [-6.95, 7.12, 26.28], [3.86, 11.55, 37.93], [2.32, 12.43, 35.71], [-3.87, 5.39, 34.45], [3.86, 11.54, 33.19], [2.32, 12.42, 30.96], [3.86, 11.52, 28.71], [-3.86, 5.4, 27.5], [2.28, 12.46, 26.28], [5.41, 8.91, 37.93], [3.86, 9.79, 35.71], [-2.32, 2.75, 34.45], [5.41, 8.9, 33.19], [3.86, 9.78, 30.96], [5.4, 8.92, 28.72], [-2.34, 2.73, 27.43], [3.87, 9.78, 26.06], [-0.77, 14.19, 37.93], [5.41, 7.15, 35.71], [6.96, 8.03, 34.45], [-0.78, 14.18, 33.19], [5.41, 7.14, 30.96], [-0.77, 14.2, 28.78], [6.95, 8.04, 27.5], [5.43, 7.13, 26.27], [0.77, 11.55, 37.93], [-0.77, 12.43, 35.71], [0.77, 13.3, 34.45], [0.77, 11.54, 33.19], [-0.78, 12.42, 30.96], [0.79, 11.52, 28.74], [0.77, 13.32, 27.54], [-0.81, 12.44, 26.36], [2.32, 8.91, 37.93], [0.77, 9.79, 35.71], [2.32, 10.67, 34.45], [2.32, 8.9, 33.19], [0.77, 9.78, 30.96], [2.33, 8.92, 28.72], [2.34, 10.65, 27.43], [0.8, 9.79, 26.19], [3.86, 6.28, 37.93], [2.32, 7.15, 35.71], [3.86, 8.03, 34.45], [3.86, 6.27, 33.19], [2.32, 7.14, 30.96], [3.87, 6.28, 28.77], [3.87, 8.04, 27.46], [2.3, 7.13, 26.27], [-2.32, 11.55, 37.93], [3.86, 4.51, 35.71], [-2.32, 13.3, 34.45], [-2.32, 11.54, 33.19], [3.86, 4.5, 30.96], [-2.34, 11.52, 28.73], [-2.34, 13.33, 27.56], [3.87, 4.58, 26.21], [-0.77, 8.91, 37.93], [-2.32, 9.79, 35.71], [-0.77, 10.67, 34.45], [-0.78, 8.9, 33.19], [-2.32, 9.78, 30.96], [-0.8, 8.91, 28.71], [-0.77, 10.64, 27.47], [-2.3, 9.82, 26.09]], "relaxed_positions_A": [[5.8, 6.63, 6.87], [0.0, 12.44, 6.99], [0.0, 8.36, 7.2], [-1.93, 10.25, 7.1], [0.0, 8.5, 9.77], [5.8, 6.38, 9.75], [-1.93, 10.38, 9.77], [0.0, 12.22, 9.87], [-1.93, 10.39, 12.47], [0.0, 8.29, 12.55], [0.0, 12.24, 12.55], [5.8, 6.18, 12.64], [0.0, 12.28, 15.23], [-1.93, 10.17, 15.32], [5.8, 6.21, 15.32], [0.0, 8.06, 15.41], [5.8, 6.25, 18.0], [0.0, 12.06, 18.08], [0.0, 8.1, 18.08], [-1.93, 9.95, 18.17], [0.02, 8.11, 20.74], [5.79, 5.99, 20.77], [-1.9, 9.98, 20.85], [0.01, 11.87, 20.98], [-1.88, 9.88, 23.46], [-3.87, 7.96, 23.38], [-3.86, 11.5, 23.49], [-2.13, 13.4, 24.4], [1.94, 6.63, 6.87], [3.87, 4.53, 6.99], [-3.86, 8.36, 7.2], [1.93, 2.33, 7.1], [-3.86, 8.5, 9.77], [1.93, 6.38, 9.75], [1.93, 2.47, 9.77], [3.87, 4.3, 9.87], [1.93, 2.48, 12.47], [-3.86, 8.29, 12.55], [3.86, 4.33, 12.55], [1.93, 6.18, 12.64], [3.86, 4.36, 15.23], [1.93, 2.26, 15.32], [1.93, 6.21, 15.32], [-3.86, 8.06, 15.41], [1.93, 6.25, 18.0], [3.86, 4.14, 18.08], [-3.86, 8.1, 18.08], [1.93, 2.03, 18.17], [-3.87, 8.13, 20.71], [1.94, 5.99, 20.77], [1.9, 2.07, 20.85], [-3.86, 11.83, 20.9], [1.87, 1.97, 23.46], [7.62, 7.89, 23.46], [-0.09, 3.86, 23.68], [2.13, 5.48, 24.4], [-5.79, 6.63, 6.87], [-3.86, 4.53, 6.99], [3.87, 8.36, 7.2], [1.93, 10.25, 7.1], [3.87, 8.5, 9.77], [-5.8, 6.38, 9.75], [1.93, 10.38, 9.77], [-3.86, 4.3, 9.87], [1.93, 10.39, 12.47], [3.86, 8.29, 12.55], [-3.86, 4.33, 12.55], [-5.8, 6.18, 12.64], [-3.86, 4.36, 15.23], [1.93, 10.17, 15.32], [-5.8, 6.21, 15.32], [3.86, 8.06, 15.41], [-5.8, 6.25, 18.0], [-3.86, 4.14, 18.08], [3.86, 8.1, 18.08], [1.93, 9.95, 18.17], [3.86, 8.13, 20.77], [-5.79, 6.02, 20.85], [1.94, 10.01, 20.89], [-3.86, 3.94, 20.99], [1.94, 9.94, 23.57], [0.1, 7.89, 23.46], [0.09, 11.77, 23.68], [-5.78, 5.9, 24.14], [-1.93, 6.63, 6.87], [0.0, 4.53, 6.99], [0.0, 0.44, 7.2], [-1.93, 2.33, 7.1], [0.0, 0.58, 9.77], [-1.93, 6.38, 9.75], [-1.93, 2.47, 9.77], [0.0, 4.3, 9.87], [-1.93, 2.48, 12.47], [0.0, 0.37, 12.55], [0.0, 4.33, 12.55], [-1.93, 6.18, 12.64], [0.0, 4.36, 15.23], [-1.93, 2.26, 15.32], [-1.93, 6.21, 15.32], [0.0, 0.15, 15.41], [-1.93, 6.25, 18.0], [0.0, 4.14, 18.08], [0.0, 0.18, 18.08], [-1.93, 2.03, 18.17], [-0.02, 0.2, 20.74], [-1.94, 6.03, 20.85], [-1.94, 2.1, 20.89], [-0.01, 3.95, 20.98], [5.79, 9.94, 23.58], [3.86, 7.82, 23.5], [-3.86, 3.99, 23.7], [-1.95, 5.91, 24.15], [0.78, 6.27, 38.0], [-0.77, 7.14, 35.78], [0.78, 8.02, 34.53], [0.78, 6.26, 33.26], [-0.77, 7.13, 31.03], [0.77, 6.28, 28.83], [0.76, 8.03, 27.54], [-0.78, 7.13, 26.34], [2.32, 3.63, 38.0], [0.78, 4.51, 35.78], [2.32, 5.38, 34.53], [2.32, 3.62, 33.26], [0.78, 4.49, 31.03], [2.33, 3.59, 28.79], [2.35, 5.42, 27.6], [0.82, 4.53, 26.43], [-3.86, 8.91, 38.0], [-5.41, 9.78, 35.78], [-3.86, 10.66, 34.53], [-3.86, 8.9, 33.26], [-5.41, 9.77, 31.03], [-3.86, 8.91, 28.75], [-3.86, 10.66, 27.46], [-5.42, 9.84, 26.14], [-2.31, 6.27, 38.0], [-3.86, 7.14, 35.78], [-2.31, 8.02, 34.53], [-2.32, 6.26, 33.26], [-3.86, 7.13, 31.03], [-2.32, 6.26, 28.82], [-2.32, 8.04, 27.48], [-3.86, 7.14, 26.34], [-0.77, 3.63, 38.0], [-2.32, 4.51, 35.78], [-0.77, 5.38, 34.53], [-0.77, 3.62, 33.26], [-2.32, 4.49, 31.03], [-0.77, 3.59, 28.8], [-0.76, 5.4, 27.59], [-2.29, 4.55, 26.35], [0.78, 0.99, 38.0], [-0.77, 1.87, 35.78], [0.78, 2.74, 34.53], [0.78, 0.98, 33.26], [-0.77, 1.85, 31.03], [0.8, 0.98, 28.77], [0.78, 2.72, 27.52], [-0.79, 1.88, 26.25], [-5.41, 6.27, 38.0], [-6.95, 7.14, 35.78], [-5.41, 8.02, 34.53], [-5.41, 6.26, 33.26], [-6.95, 7.13, 31.03], [-5.41, 6.26, 28.82], [-5.4, 8.04, 27.48], [-6.94, 7.13, 26.34], [3.87, 11.55, 38.0], [2.32, 12.42, 35.78], [-3.86, 5.38, 34.53], [3.87, 11.54, 33.26], [2.32, 12.41, 31.03], [3.87, 11.52, 28.79], [-3.86, 5.39, 27.58], [2.3, 12.47, 26.35], [5.41, 8.91, 38.0], [3.87, 9.78, 35.78], [-2.31, 2.74, 34.53], [5.41, 8.9, 33.26], [3.87, 9.77, 31.03], [5.42, 8.9, 28.8], [-2.31, 2.74, 27.52], [3.87, 9.79, 26.32], [-0.77, 14.19, 38.0], [5.41, 7.14, 35.78], [6.96, 8.02, 34.53], [-0.77, 14.18, 33.26], [5.41, 7.13, 31.03], [-0.76, 14.19, 28.83], [6.97, 8.03, 27.54], [5.43, 7.16, 26.33], [0.78, 11.55, 38.0], [-0.77, 12.42, 35.78], [0.78, 13.3, 34.53], [0.78, 11.54, 33.26], [-0.77, 12.41, 31.03], [0.78, 11.51, 28.8], [0.77, 13.31, 27.59], [-0.81, 12.44, 26.43], [2.32, 8.91, 38.0], [0.78, 9.78, 35.78], [2.32, 10.66, 34.53], [2.32, 8.9, 33.26], [0.78, 9.77, 31.03], [2.31, 8.9, 28.8], [2.32, 10.66, 27.51], [0.8, 9.8, 26.25], [3.87, 6.27, 38.0], [2.32, 7.14, 35.78], [3.87, 8.02, 34.53], [3.87, 6.26, 33.26], [2.32, 7.13, 31.03], [3.87, 6.27, 28.82], [3.87, 8.02, 27.55], [2.31, 7.16, 26.33], [-2.31, 11.55, 38.0], [3.87, 4.51, 35.78], [-2.31, 13.3, 34.53], [-2.32, 11.54, 33.26], [3.87, 4.49, 31.03], [-2.33, 11.51, 28.79], [-2.34, 13.34, 27.6], [3.87, 4.57, 26.28], [-0.77, 8.91, 38.0], [-2.32, 9.78, 35.78], [-0.77, 10.66, 34.53], [-0.77, 8.9, 33.26], [-2.32, 9.77, 31.03], [-0.79, 8.9, 28.77], [-0.77, 10.64, 27.52], [-2.3, 9.84, 26.14]], "largest_force_eV_per_A": 0.054}, "run_times": ["structure search with the learned potential PET-MAD and D3 (232 atoms): 365 s on 16 vCPUs (AMD EPYC).", "r²SCAN+rVV10 potentials and edges of a bulk crystal in our DFT code (4 atoms): 4 s on 16 vCPUs (AMD EPYC).", "HSE06 band edges of a bulk crystal in our DFT code (4 atoms): 17 s on 16 vCPUs (AMD EPYC).", "r²SCAN+rVV10 relaxation of a slab in our DFT code, 5 runs (112 to 232 atoms): 177 to 6,798 s each on 16 vCPUs (AMD EPYC).", "r²SCAN+rVV10 single point of a slab in our DFT code, 2 runs (232 atoms): 1,765 to 3,247 s each on 60 vCPUs (AMD EPYC, Intel Xeon).", "r²SCAN+rVV10 single point of a slab in our DFT code (112 atoms): 372 s on 16 vCPUs (AMD EPYC).", "r²SCAN+rVV10 relaxation of a slab in our DFT code, 2 runs (120 atoms): 77 to 125 s each on 16 vCPUs (AMD EPYC, Intel Xeon).", "r²SCAN+rVV10 single point of a slab in our DFT code, 2 runs (120 atoms): 70 to 130 s each on 16 vCPUs (AMD EPYC)."]}